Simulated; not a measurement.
{"film": "amorphous In–Zn oxide (In:Zn = 2:1)", "defect": "one F in place of an O", "series": "F atoms in place of O in amorphous In–Zn oxide (In:Zn = 2:1), from site to site", "method": "Plane-wave PAW DFT in our DFT code, at the one k-point (¼, ¼, ¼) and at the film's own fixed lattice. r²SCAN found the structures, with the middle of a smooth cutoff at 330 eV in the searches and then at 540 eV. HSE06, DD-PBE0 and HISS are single points at those structures, at 510 eV. DD-PBE0 has 1/ε∞ = 0.246 of exact exchange, by the film's calculated ε∞, and HISS is a double range-separated hybrid. An even number of electrons was relaxed without spin, and then tested for a lower magnetic state in r²SCAN, but not in the hybrids. \"HSE06, relaxed\" is no single point, but has each structure converged again in HSE06. At each charge DFT relaxed starting structures about the site. Where a first round of those gave a form of the wanted sort, with an even number of electrons, a learned potential proposed more. The lowest form of that sort was taken, which needn't be the lowest in the cell. Where hops were searched, it then settled, step by step, into any lower minimum that it reaches with its charge kept, either over less than 0.2 eV or, if that minimum is no hop away, by a way no higher than its lowest hop. The film wasn't annealed about it. At +1 it's the ion F⁻ at the chosen O's site, or within 2.5 Å of it. At −1, r²SCAN searched for a form that traps two further electrons on metals, of which one lies within 4.2 Å of that site or of the ion. Where there is none, or the level (+1/−1) lies over the conduction edge, it's a shallow donor as far as this search shows, and any such trap is at most metastable. Its starts had the ion at or beside its site, so that form and level are for an ion that has had no time to diffuse away. Parting into a neutral vacancy and a distant ion is often lower, and is estimated apart, where both were calculated. That adds the vacancy's formation energy to that of the added ion that is its cell's lowest in r²SCAN, with no interaction or barrier. Charge 0 wasn't searched, since all three traps of one electron that we tested gave it to the band in a larger cell. A hop moves the defect by over 1.5 Å, or changes which anions are bonded to each other. It keeps its charge all the way, and in r²SCAN has a barrier back of at least 0.15 eV. Ways on which the charge leaves for a band weren't aimed at, and don't count. A move of under 2.5 Å counts only if the ion both loses a metal and gains one. Changing places with an O was hardly searched. A hop may only cross the void that it's in, and leaving that can take several times as much, so the lowest doesn't show how mobile it is. Its hops were aimed at places between the film's atoms. Most leave its own site vacant, though an O may move in. Those by way of a second vacancy, which may be far lower, weren't searched. A hop's barrier is r²SCAN's highest saddle over the start, with no zero-point energy or correction for images. Where it has several, those within 0.1 eV of that one were tested too, and some lower ones, as where its prefactor is large. Its rate adds the waiting time over any of them that lengthens the wait by a quarter or more in some method. An untested one may still be the slowest. A rate is along that one way, and counts no time in any minimum but the start. A hop's end may fall further. A single hop may be undone, so these aren't the activation energies of diffusion. Climbing-image nudged elastic bands (NEBs) ran towards the likeliest neighbouring minima. A saddle was sought at each hump, and any that converged was relaxed down both sides, until saddles, or NEBs with no hump, joined the two ends, or a few rounds had run. The lowest hops found are given, with each sort of end in turn. Rates are from harmonic transition-state theory with quantum modes and no thermal expansion, times Skodje and Truhlar's tunnelling factor for a parabolic barrier. A prefactor is one saddle's rate divided by exp(−barrier/kT), so it includes the zero-point energy, which the barrier leaves out. Every method's rate has r²SCAN's prefactor, in which any other mode within 15 cm⁻¹ of zero counts as 15. The modes are the whole cell's, at the lower cutoff. Structures and charges are r²SCAN's. A way that was still unjoined after a few rounds of NEBs was dropped, unless those put it under every joined hop, in which case more were run. In, Ga and Zn count as bonded to O, F or N within 2.65, 2.35 and 2.5 Å, and to Cl within 0.35 more. Two anions are bonded within 2.1 Å, or 2.3 with Cl. A metal's count of O leaves out an added O₂. Its bond to O is broken or made if it passes that length by 0.15 Å on both sides.", "film's_making": "The film is modelled by 8 cubic, periodic and stoichiometric cells of 168 atoms, with no surface and no hydrogen of their own. A learned potential cooled each from a melt, at 30 K/ps from 1,900 to 700 K, at no pressure. Most compositions were cooled more slowly, but those like this one then tend to crystallise. r²SCAN relaxed the cells to zero pressure, though a cube keeps a shear stress of about 1 GPa, and aged them: it put a vacancy (neutral, and +2) or a proton at each O, or a hydride beside each metal atom, relaxed, undid that and relaxed again, and kept any form that was over 0.04 eV lower with no O–O or metal–metal bond. A wider search can still find lower ones. A sputtered or ALD film isn't made so, and its structure may differ.", "known_errors": "At 14 sites of seven such defects in two compositions, r²SCAN's search was repeated with about twice the starts and paths. Two, of F and Cl in an O's place, found lower starts and hadn't ended. Of the others' 14 lowest barriers, eight stayed within 0.05 eV, and six fell, by 3 to 23%, so a lower hop is often missed. Converged again in cells four times as large, in r²SCAN at the lower cutoff, 13 barriers moved by 0.06 eV (root mean square; 4% of their mean), and one of them by about 20%. Another, which moves 26 atoms, didn't converge there. At the same structures, 94 r²SCAN barriers, none of them O₂'s, differed in VASP by 0.05 eV (root mean square; 4% of their mean), and the oxide ion's by 9%. Against the RPA at the same structures, 131 barriers of F, Cl, N₂ and the oxide ion differed by 8% in r²SCAN, 4% in HSE06, 5% in DD-PBE0 and 14% in HISS (root mean squares, over their mean of 1.3 eV). These defects' prefactors weren't tested, and nor was the harmonic approximation.", "lab_check": "We know of no measured barrier or rate that is surely this defect's, so these values are unchecked.", "cell": {"atoms": "In48 Zn24 O96", "side_Å": 13.05, "film's_density_g/cm³": 6.48}, "site": "cell 1, site 108 (In2Zn2), an O that was chosen at random, apart from its cell's others", "charges": [{"charge": "+1", "start": {"it_is": "a fluoride ion", "its_anions": [{"atom": "F", "its_metals_(and_how_many_O_each_has)": "Zn at 2.13 Å (4 O), In at 2.22 Å (4 O), Zn at 2.36 Å (3 O), In at 2.47 Å (4 O)", "Bader_charge_e": -0.81}]}, "search": "18 relaxations at neighbouring places, 9 NEBs and 10 saddles, some of which may be the same", "hops": [{"hop": "F changes places with an O", "its_move_Å": 2.89, "its_metals": {"kept": "In2", "lost": "Zn2", "gained": "In"}, "from_its_site_at_the_start_and_the_end_Å": [0.2, 2.8], "an_O_ends_within_1_Å_of_where_it_was": true, "saddles_on_the_way": 1, "film's_change": {"furthest_move": "F by 2.89 Å", "move_over_0.5_Å": "1 F and 1 O", "bonds_broken": "2 In–O and 1 Zn–O", "bonds_made": "1 In–O and 3 Zn–O"}, "saddle": {"its_unstable_mode_moves_most": "F", "its_anions": [{"atom": "F", "its_metals_(and_how_many_O_each_has)": "In at 2.08 Å (5 O), In at 2.12 Å (4 O), Zn at 2.28 Å (4 O)", "Bader_charge_e": -0.78}], "atoms_within_3.5_Å_of_the_moving_F_xyz": "F 0.00 0.00 0.00; In -0.54 -2.00 0.13; In 0.68 0.74 1.87; Zn -0.93 1.98 -0.61; O -0.06 1.01 -2.11; O 0.03 -1.26 2.09; O 0.78 2.40 0.56; O -1.50 -1.51 -1.82; O 1.25 -2.25 -1.50; In 1.56 -0.41 -2.65; O -2.33 1.96 0.73; Zn 2.35 2.26 -0.56; O 3.06 0.63 -1.53", "imaginary_wavenumber_cm⁻¹": 130}, "end": {"it_is": "a fluoride ion", "its_anions": [{"atom": "F", "its_metals_(and_how_many_O_each_has)": "In at 2.19 Å (4 O), In at 2.24 Å (4 O), In at 2.34 Å (5 O)", "Bader_charge_e": -0.79}]}, "end_over_the_start_eV": {"r²SCAN": -0.15, "HSE06": -0.07, "DD-PBE0": -0.08, "HISS": -0.05, "HSE06, relaxed": -0.12}, "barrier_eV": {"r²SCAN": 1.6, "HSE06": 1.67, "DD-PBE0": 1.67, "HISS": 1.76, "HSE06, relaxed": 1.69}, "barrier's_range_across_methods": {"eV": 0.16, "percent_of_their_mean": 10}, "repeats": [{"method": "r²SCAN in VASP 6.6.1, with its usual PAW potentials (In_d, Ga_d, Zn, O and F), at 600 eV and at the same k-point and structures. Where a filled level lies within 0.5 eV of the conduction edge, the lower of a singlet and a triplet is taken. A charged cell's PBEsol start warns of BRMIX, as it begins from neutral atoms.", "barrier_eV": 1.61}], "zero-point_change_eV": 0.0, "rates": {"100 °C": {"prefactor_THz": 0.7, "log10_of_the_rate_per_second": {"r²SCAN": -9.7, "HSE06": -10.7, "DD-PBE0": -10.7, "HISS": -11.9, "HSE06, relaxed": -11.0}, "range_in_decades": 2.2}, "250 °C": {"prefactor_THz": 0.7, "log10_of_the_rate_per_second": {"r²SCAN": -3.5, "HSE06": -4.2, "DD-PBE0": -4.2, "HISS": -5.1, "HSE06, relaxed": -4.5}, "range_in_decades": 1.6}, "400 °C": {"prefactor_THz": 0.7, "log10_of_the_rate_per_second": {"r²SCAN": -0.1, "HSE06": -0.6, "DD-PBE0": -0.6, "HISS": -1.3, "HSE06, relaxed": -0.8}, "range_in_decades": 1.2}}}], "barriers_of_the_other_hops_that_were_found,_in_r²SCAN_at_the_lower_cutoff_eV": [2.07, 2.1, 2.14], "notes": ["r²SCAN's search also met a minimum 0.15 eV under the start, with the defect 2.9 Å away and 2 of the atoms moved by over 0.5 Å."]}], "note_on_the_runs": "A run of rough relaxations has up to four, with the time of all and the steps of the longest.", "run_times": ["rough r²SCAN relaxations of a search, in our DFT code, 5 runs (168 atoms): 608 to 2,016 s each on 4 vCPUs (AMD EPYC, Intel Xeon).", "rough r²SCAN bands, with their saddles and descents, in our DFT code, 9 runs (168 atoms): 224 to 4,049 s each on 4 vCPUs (AMD EPYC, Intel Xeon).", "r²SCAN saddle search and single point, in our DFT code (168 atoms): 523 s on 8 vCPUs (Intel Xeon).", "single points in HSE06, DD-PBE0, HISS, with the search for lower states, in our DFT code, 2 runs (168 atoms): 1,181 to 1,482 s each on 16 vCPUs (Intel Xeon).", "HSE06 saddle search and single point, in our DFT code (168 atoms): 1,092 s on 16 vCPUs (AMD EPYC).", "r²SCAN relaxation and single point, in our DFT code (168 atoms): 205 s on 8 vCPUs (AMD EPYC).", "HSE06 relaxation and single point, in our DFT code (168 atoms): 613 s on 16 vCPUs (AMD EPYC).", "the whole cell's rough r²SCAN force constants, by finite differences, in our DFT code, 2 runs (168 atoms): 192 to 202 s each on one H100."]}